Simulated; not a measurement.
{"series": "Ordered monolayers: R = benzyl; bare anatase TiO₂(101); 2.58 molecules per nm²", "what_changes": "the head", "about": "These values are gathered from the members' own records, and the series may have further members that aren't given here. A pair of members is compared in the methods that have both. The methods disagree on it if two put it in opposite orders, each by more than any stated margin, and it's otherwise too close to tell if one is within that margin. Signs are counted likewise. A percentage is null where the mean size is within the margin. Agreement between methods doesn't show that they're right.", "quantities": [{"quantity": "the energy of the equation, per molecule, in eV", "methods_and_checks": ["Plane-wave PAW DFT in VASP 6.6.1, at 0 K with no vibrations. rev-vdW-DF2 relaxed the structures, and r²SCAN+rVV10, optB88-vdW and BEEF-vdW are single points on those. These calculations missed our marks against measured monolayers, as their changes of work function are off by 69 to 87%, mostly too negative, and their energies are unchecked. A second, harder search of 55 random layers found a packing over 0.1 eV lower for 3 of them, by up to 0.3 eV (16%). It moved their changes of work function, which depend strongly on the packing, by about 0.14 eV (12%) on average, and by up to 1.6 eV."], "members": [{"member": "R–COOH → RCOO* + H*", "rev-vdW-DF2": -1.74, "r²SCAN+rVV10": -1.99, "optB88-vdW": -2.04, "BEEF-vdW": -1.27}, {"member": "R–PO(OH)₂ → RPO₃H* + H*", "note": "Protons moved as it relaxed. In each cell the molecules have given 2 to the face, where by the equation they give 1. The values are of the relaxed structure.", "rev-vdW-DF2": -2.58, "r²SCAN+rVV10": -2.86, "optB88-vdW": -2.88, "BEEF-vdW": -1.94}, {"member": "R–SH → RS* + H*", "note": "Protons moved as it relaxed. In each cell the molecules have given none to the face, where by the equation they give 1. The values are of the relaxed structure.", "rev-vdW-DF2": -1.18, "r²SCAN+rVV10": -1.3, "optB88-vdW": -1.44, "BEEF-vdW": -0.84}], "agreement": {"margin": 0.1, "all methods": {"on_each_member's_sign": {"agree": 3, "disagree": 0}, "on_each_pair's_order": {"agree": 3, "disagree": 0}}, "r²SCAN+rVV10 against rev-vdW-DF2": {"on_each_member's_sign": {"agree": 3, "disagree": 0}, "on_each_pair's_order": {"agree": 3, "disagree": 0}, "mean_difference": -0.217, "mean_absolute_difference_as_percent_of_the_mean_size": 11.8, "mean_absolute_difference_in_changes_between_members_as_percent_of_their_mean_size": 11.4}, "optB88-vdW against rev-vdW-DF2": {"on_each_member's_sign": {"agree": 3, "disagree": 0}, "on_each_pair's_order": {"agree": 3, "disagree": 0}, "mean_difference": -0.287, "mean_absolute_difference_as_percent_of_the_mean_size": 15.6, "mean_absolute_difference_in_changes_between_members_as_percent_of_their_mean_size": 2.9}, "BEEF-vdW against rev-vdW-DF2": {"on_each_member's_sign": {"agree": 3, "disagree": 0}, "on_each_pair's_order": {"agree": 3, "disagree": 0}, "mean_difference": 0.483, "mean_absolute_difference_as_percent_of_the_mean_size": 26.4, "mean_absolute_difference_in_changes_between_members_as_percent_of_their_mean_size": 21.4}}}, {"quantity": "the change of work function, in eV", "methods_and_checks": ["Plane-wave PAW DFT in VASP 6.6.1, at 0 K with no vibrations. rev-vdW-DF2 relaxed the structures, and r²SCAN+rVV10, optB88-vdW and BEEF-vdW are single points on those. These calculations missed our marks against measured monolayers, as their changes of work function are off by 69 to 87%, mostly too negative, and their energies are unchecked. A second, harder search of 55 random layers found a packing over 0.1 eV lower for 3 of them, by up to 0.3 eV (16%). It moved their changes of work function, which depend strongly on the packing, by about 0.14 eV (12%) on average, and by up to 1.6 eV."], "members": [{"member": "R–COOH → RCOO* + H*", "rev-vdW-DF2": -1.29, "r²SCAN+rVV10": -1.29, "optB88-vdW": -1.29, "BEEF-vdW": -1.23}, {"member": "R–PO(OH)₂ → RPO₃H* + H*", "note": "Protons moved as it relaxed. In each cell the molecules have given 2 to the face, where by the equation they give 1. The values are of the relaxed structure.", "rev-vdW-DF2": -0.44, "r²SCAN+rVV10": -0.34, "optB88-vdW": -0.44, "BEEF-vdW": -0.36}, {"member": "R–SH → RS* + H*", "note": "Protons moved as it relaxed. In each cell the molecules have given none to the face, where by the equation they give 1. The values are of the relaxed structure.", "rev-vdW-DF2": -1.15, "r²SCAN+rVV10": -1.16, "optB88-vdW": -1.16, "BEEF-vdW": -1.14}], "agreement": {"margin": 0.3, "all methods": {"on_each_member's_sign": {"agree": 3, "disagree": 0}, "on_each_pair's_order": {"agree": 2, "disagree": 0, "too_close_to_tell": 1}}, "r²SCAN+rVV10 against rev-vdW-DF2": {"on_each_member's_sign": {"agree": 3, "disagree": 0}, "on_each_pair's_order": {"agree": 2, "disagree": 0, "too_close_to_tell": 1}, "mean_difference": 0.03, "mean_absolute_difference_as_percent_of_the_mean_size": 3.8, "mean_absolute_difference_in_changes_between_members_as_percent_of_their_mean_size": 12.9}, "optB88-vdW against rev-vdW-DF2": {"on_each_member's_sign": {"agree": 3, "disagree": 0}, "on_each_pair's_order": {"agree": 2, "disagree": 0, "too_close_to_tell": 1}, "mean_difference": -0.00333, "mean_absolute_difference_as_percent_of_the_mean_size": 0.3, "mean_absolute_difference_in_changes_between_members_as_percent_of_their_mean_size": 1.2}, "BEEF-vdW against rev-vdW-DF2": {"on_each_member's_sign": {"agree": 3, "disagree": 0}, "on_each_pair's_order": {"agree": 2, "disagree": 0, "too_close_to_tell": 1}, "mean_difference": 0.05, "mean_absolute_difference_as_percent_of_the_mean_size": 5.2, "mean_absolute_difference_in_changes_between_members_as_percent_of_their_mean_size": 8.2}}}]}